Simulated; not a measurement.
{"property": "nucleation of a metal on a surface: a small cluster, flat against heaped", "metal": "Bi", "atoms": 2, "substrate": "bare MgO(100)", "series": ["Bi clusters on bare MgO(100), by the number of atoms", "Clusters of 2 atoms on bare MgO(100), by the metal", "Clusters of 2 Bi atoms, by the substrate"], "slab": "The slab was cut from the bulk crystal, with 3 planes, of which the lowest is held. Its back is bare and relaxed. Its cell has 96 atoms.", "method": "Plane-wave PAW DFT, with a dipole correction, a 2×2 k-mesh shifted off Γ and 0.03 eV of Gaussian smearing, from which the energies are extrapolated to none. r²SCAN+rVV10 (cutoff 570 eV) chose the structures. PBEsol (510 eV) and rev-vdW-DF2 (510 eV) relaxed those again wherever they give a value, with no wider search. All are on r²SCAN+rVV10's lattice. HSE06+D3(BJ) (510 eV) gives single points on r²SCAN+rVV10's structures. In the DFT code each final energy had a search for lower electronic states with collinear spins, which doesn't try every magnetic order. There is no spin–orbit, zero-point or thermal term, and no vibrations were calculated. The free atom is in each method's lowest state, which needn't be the real atom's.", "search": "The learned potentials PET-MAD-S v1.6.0 and PET-OMat-S v1.0.0 (with D3) and a third one relaxed 350 random, grown and altered starts, and any that split or came within 4.3 Å of its periodic image was dropped. r²SCAN+rVV10 at 450 eV on a 1×1 k-mesh shifted off Γ began to relax 9 of their low structures, and went on with 5, of which 2 had the full settings. A potential also chose some of the relaxations' steps, but every structure here ends on DFT's own forces (at most 0.06 eV/Å, or 0.08 in the other relaxed methods).", "definitions": "A cluster is heaped if an atom sits on top of others, or stands over 1.2 Å above one and clearly further from the slab, so an upright one counts. Any other is called flat, and can be tilted, puckered or even three-dimensional. Either may be a saddle. One under which a bond of the slab has parted counts apart, as reacted. Reactions, alloying and defects weren't searched for. But for their difference, the energies are of the lower of flat and heaped, and a positive binding is a gain.", "known_errors": "This method missed our own marks against measurements. In r²SCAN+rVV10, dimers' binding on metals had a median error of 47% (0.09 eV; always guessing the measured median gives 34%), too strong in 6 of 14, with the right sign in 10 of 11 changes over 0.1 eV. Lone atoms' binding, nearly all on metals, had a median error of 26% (0.53 eV; always guessing the measured median gives 15%), too strong in 21 of 26, with the right sign in 48 of 62 changes over 0.1 eV. Whether the flat cluster of six is the lower gave the observed wetting in 50 of 59 pairs, and wrongly said 'wets' in 9 and 'does not wet' in 0, while guessing that metals alone are wetted gets 50. No nitride, silica or passivated face was among these. A search of twice the effort from another seed, on 25 random pairs of this sort, ended over 0.1 eV lower for 8 of 129 structures and as much higher for 1 (by at most 1.2 eV, or 11% of that one's binding against free atoms). It found 6 forms that the first hadn't, and missed 3. With a denser mesh (and a metal one layer thicker) or a wider sheet, the binding per atom of 12 clusters of four against free atoms moved by at most 0.09 eV (2%). Heaped less flat moved by at most 0.11 eV (10% of its mean size), but for one case whose new search missed the lowest heap, by 2.0 eV.", "energies_eV": {"binding per atom, against lone adatoms": {"r²SCAN+rVV10": 1.05, "PBEsol": 1.24, "rev-vdW-DF2": 1.22, "HSE06+D3(BJ)": 1.02}, "binding of the last atom, against a lone adatom": {"r²SCAN+rVV10": 2.1, "PBEsol": 2.47, "rev-vdW-DF2": 2.44, "HSE06+D3(BJ)": 2.05}, "binding per atom, against free atoms": {"r²SCAN+rVV10": 1.45, "PBEsol": 1.77, "rev-vdW-DF2": 1.74, "HSE06+D3(BJ)": 1.72}}, "agreement_on_the_sign": {"binding per atom, against lone adatoms": "all 4 methods agree"}, "forms_not_found": {"heaped": "Of the heaped structures that r²SCAN+rVV10 followed, 1 became flat."}, "structures_in_r²SCAN+rVV10": {"surface_cell_ang": [[11.87, 0.0], [0.0, 11.87]], "flat": {"shape": "a line", "raised_atoms": 0, "distances_between_neighbours_ang": [2.66], "each_atom's_nearest_in_the_slab_ang": ["Mg 3.56", "O 2.66"], "heights_over_the_clean_slab's_highest_atom_but_H_ang": [3.4, 2.73], "largest_move_of_a_slab_atom_but_H_ang": 0.07, "bader_charge_e": -0.08, "atoms'_Hirshfeld_moments_muB": [-0.2, 0.2], "moment_of_the_cell_muB": 0.0, "highest_filled_and_lowest_empty_level_on_the_mesh_from_the_vacuum_eV": [-4.76, -3.42], "binding_within_the_cluster_lifted_off_and_frozen_eV": 2.24, "binding_of_that_frozen_cluster_to_the_slab_eV": 0.66, "distance_to_its_periodic_image_ang": 9.5, "atoms_from_its_middle_ang": ["Bi -0.39 1.23 0.33", "Bi 0.39 -1.23 -0.33"], "nearest_slab_atoms_ang": ["O 0.45 -1.16 -2.99"]}}, "states_in_HSE06+D3(BJ)": {"flat": {"moment_of_the_cell_muB": 0.0, "highest_filled_and_lowest_empty_level_on_the_mesh_from_the_vacuum_eV": [-4.99, -3.17]}, "clean slab": {"band_edges_from_the_vacuum_on_a_2x2_mesh_through_Gamma_eV": [-6.11, -1.22]}}, "lone_adatom": {"binding_against_the_free_atom_eV": {"r²SCAN+rVV10": 0.41, "PBEsol": 0.54, "rev-vdW-DF2": 0.53, "HSE06+D3(BJ)": 0.69}, "in_r²SCAN+rVV10": {"each_atom's_nearest_in_the_slab_ang": ["O 2.29"], "heights_over_the_clean_slab's_highest_atom_but_H_ang": [2.38], "largest_move_of_a_slab_atom_but_H_ang": 0.1, "bader_charge_e": -0.18, "atoms'_Hirshfeld_moments_muB": [0.8], "moment_of_the_cell_muB": 1.0, "highest_filled_and_lowest_empty_level_on_the_mesh_from_the_vacuum_eV": [-3.82, -3.15]}}, "free_atom's_unpaired_electrons": {"r²SCAN+rVV10": 3.0, "PBEsol": 3.0, "rev-vdW-DF2": 3.0, "HSE06+D3(BJ)": 3.0}, "clean_slab_in_r²SCAN+rVV10": {"band_edges_from_the_vacuum_on_a_2x2_mesh_through_Gamma_eV": [-5.46, -1.36]}, "run_times": ["relaxations with a learned potential, and not DFT, 5 runs (97 to 98 atoms): 1 to 10 s each on one shared H100.", "search for a cluster's structures on the learned potential PET-MAD-S v1.6.0, 2 runs (97 to 98 atoms): 152 to 654 s each on 8 vCPUs (AMD EPYC).", "search for a cluster's structures on the learned potential PET-OMat-S v1.0.0, 2 runs (97 to 98 atoms): 127 to 300 s each on 8 vCPUs (AMD EPYC).", "r²SCAN+rVV10 points of a first look at a cluster, in the DFT code, 8 runs (97 to 98 atoms): 142 to 574 s each on 8 vCPUs (AMD EPYC, AMD EPYC 9755).", "r²SCAN+rVV10 points of a first look at a cluster (first steps chosen on PET-MAD-S v1.6.0, corrected to them), in the DFT code, 4 runs (97 to 98 atoms): 103 to 513 s each on 8 vCPUs (AMD EPYC, AMD EPYC 9755).", "r²SCAN+rVV10 points of a first look at a cluster (first steps chosen on PET-OMat-S v1.0.0, corrected to them), in the DFT code, 4 runs (97 to 98 atoms): 185 to 1,230 s each on 8 vCPUs (AMD EPYC, AMD EPYC 9755, Intel Xeon).", "r²SCAN+rVV10 points that relax a cluster, in the DFT code, 6 runs (97 to 98 atoms): 74 to 1,439 s each on 8 vCPUs (AMD EPYC, Intel Xeon).", "r²SCAN+rVV10 points that relax a cluster (first steps chosen on PET-OMat-S v1.0.0, corrected to them), in the DFT code, 3 runs (97 to 98 atoms): 289 to 490 s each on 8 vCPUs (Intel Xeon).", "r²SCAN+rVV10 points that relax a cluster, with the search for lower states (first steps chosen on PET-OMat-S v1.0.0, corrected to them), in the DFT code, 2 runs (97 to 98 atoms): 404 to 728 s each on 16 vCPUs (AMD EPYC).", "r²SCAN+rVV10 points that relax a cluster, with the search for lower states, in the DFT code, 2 runs (97 to 98 atoms): 370 to 1,182 s each on 16 vCPUs (AMD EPYC, Intel Xeon).", "PBEsol points that relax a cluster, with the search for lower states, in the DFT code (98 atoms): 138 s on 16 vCPUs (AMD EPYC).", "rev-vdW-DF2 points that relax a cluster, with the search for lower states, in the DFT code (98 atoms): 255 s on 16 vCPUs (AMD EPYC).", "HSE06+D3(BJ) single point of a cluster on its slab, with the search for lower states, in the DFT code, 2 runs (97 to 98 atoms): 66 to 76 s each on one H100.", "r²SCAN+rVV10 single points of a cluster lifted off its slab, with the search for lower states, in the DFT code (2 atoms): 277 s on 8 vCPUs (Intel Xeon).", "r²SCAN+rVV10 relaxation of a clean slab (96 atoms): 110 s on 16 vCPUs (AMD EPYC).", "test of whether clusters break a slab's bonds, on the learned potential PET-MAD-S v1.6.0 (100 atoms): 135 s on 4 vCPUs (AMD EPYC).", "test of whether clusters break a slab's bonds, on the learned potential PET-OMat-S v1.0.0 (100 atoms): 130 s on 4 vCPUs (AMD EPYC).", "drawing of a cluster's random starts, 14 runs (97 to 102 atoms): 2 to 3 s each on 4 vCPUs (AMD EPYC, Intel Xeon).", "PBEsol relaxation of a clean slab, 2 runs (96 atoms): 14 to 66 s each on 16 vCPUs (AMD EPYC).", "PBEsol points that relax a cluster, with the search for lower states (first steps chosen on PET-OMat-S v1.0.0, corrected to them), in the DFT code (97 atoms): 122 s on 16 vCPUs (AMD EPYC).", "rev-vdW-DF2 relaxation of a clean slab, 2 runs (96 atoms): 28 to 109 s each on 16 vCPUs (AMD EPYC).", "rev-vdW-DF2 points that relax a cluster, with the search for lower states (first steps chosen on PET-OMat-S v1.0.0, corrected to them), in the DFT code (97 atoms): 333 s on 16 vCPUs (Intel Xeon).", "r²SCAN+rVV10 single point of a clean slab, with the search for lower states, in the DFT code (96 atoms): 92 s on 16 vCPUs (AMD EPYC).", "r²SCAN+rVV10 states of a free atom in the DFT code (1 atoms): 66 s on 8 vCPUs (AMD EPYC).", "r²SCAN+rVV10 single point of a clean slab, for its band edges, in the DFT code (96 atoms): 9 s on one H200.", "PBEsol single point of a clean slab, with the search for lower states, in the DFT code (96 atoms): 52 s on 16 vCPUs (AMD EPYC).", "PBEsol states of a free atom in the DFT code (1 atoms): 16 s on 8 vCPUs (AMD EPYC).", "rev-vdW-DF2 single point of a clean slab, with the search for lower states, in the DFT code (96 atoms): 68 s on 16 vCPUs (AMD EPYC).", "rev-vdW-DF2 states of a free atom in the DFT code (1 atoms): 38 s on 8 vCPUs (AMD EPYC).", "HSE06+D3(BJ) single point of a clean slab, with the search for lower states, in the DFT code (96 atoms): 44 s on one H200.", "HSE06+D3(BJ) states of a free atom in the DFT code (1 atoms): 33 s on 8 vCPUs (AMD EPYC).", "HSE06+D3(BJ) single point of a clean slab, for its band edges, in the DFT code (96 atoms): 10 s on one H100."]}